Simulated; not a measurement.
{"material": "amorphous Si₅₀Y₂₆Sc₂₄ oxide", "family": "silicate, aluminate and oxynitride glasses", "design": {"Al": 0, "Mg": 0, "Sr": 0, "La": 0, "Y": 26, "Sc": 24, "Ta": 0, "Ti": 0, "nitrogen": 0}, "nominal_atomic_percent": {"Si": 18.18, "Y": 9.46, "Sc": 8.73, "O": 63.64}, "method": "One small cell of this glass, which a learned potential quenched from the melt. r²SCAN in the DFT code relaxed the atoms without spin, in a cell whose volume the potential had set, and HSE06 was run on the result. A gap lies between a cell's highest filled and lowest empty levels at Γ, so tail and defect states count. The formation energy is from the elements' crystals and O₂ and N₂ molecules, with no correction. The quench is many orders of magnitude faster than any real melt's, and the glass has no hydrogen or pores, so a deposited film may be denser or lighter. This composition may crystallise or unmix when it is really melted.", "check_against_measurements": "None of these values has been checked against measurements.", "atoms_in_the_cell": {"O": 51, "Sc": 7, "Si": 15, "Y": 7}, "shows_crystalline_order": false, "formation_energy_ev_per_atom": -3.306, "r2scan_gap_ev": 4.276, "hse06_gap_ev": 5.638, "relaxation": {"converged": true, "steps": 11, "energy_change_ev": -0.145, "largest_force_left_ev_per_angstrom": 0.041}, "structure_from_the_learned_potential": {"cubic_cell_side_angstrom": 10.205, "positions_angstrom": {"O": [[0.22, 8.876, 5.528], [0.302, 6.165, 0.009], [6.433, 0.068, 5.899], [6.422, 5.552, 4.12], [5.875, 2.342, 6.86], [5.277, 6.671, 10.008], [8.419, 4.909, 5.585], [3.046, 10.14, 3.051], [5.565, 7.664, 5.143], [1.508, 7.892, 7.92], [8.909, 5.45, 3.135], [3.456, 1.669, 8.074], [9.342, 7.182, 7.137], [1.388, 1.914, 6.343], [5.571, 9.526, 2.994], [9.87, 8.993, 9.579], [7.864, 8.982, 0.837], [0.181, 7.753, 3.107], [1.237, 0.205, 8.092], [1.386, 1.917, 2.47], [4.502, 5.552, 7.794], [1.506, 6.541, 5.855], [1.327, 4.381, 1.68], [5.475, 6.937, 2.282], [0.49, 4.198, 7.267], [5.617, 4.378, 1.542], [5.507, 2.512, 9.563], [9.246, 2.912, 2.0], [6.341, 1.754, 1.65], [2.508, 6.578, 1.519], [6.968, 6.409, 7.768], [8.525, 1.928, 6.176], [3.675, 1.879, 1.272], [3.362, 10.086, 6.307], [3.772, 2.384, 3.809], [5.181, 8.198, 7.795], [5.065, 10.182, 0.055], [8.399, 1.107, 9.737], [8.259, 7.539, 4.693], [8.768, 9.895, 3.62], [7.495, 9.376, 8.295], [6.843, 2.429, 4.338], [4.056, 5.256, 3.977], [0.995, 3.953, 4.638], [3.59, 7.659, 3.755], [0.591, 2.549, 10.083], [2.314, 9.031, 10.199], [8.353, 3.789, 8.754], [7.53, 5.762, 0.715], [2.954, 4.028, 6.591], [2.542, 5.016, 9.477]], "Sc": [[7.194, 0.005, 2.377], [2.454, 5.725, 7.657], [8.74, 5.292, 7.551], [4.384, 9.388, 4.594], [7.064, 8.18, 6.582], [5.263, 3.639, 3.472], [4.54, 3.388, 7.9]], "Si": [[5.48, 6.71, 8.369], [0.555, 7.651, 6.566], [6.941, 1.668, 5.814], [5.011, 6.639, 3.935], [5.091, 1.513, 0.593], [1.488, 3.554, 6.115], [0.598, 2.897, 1.426], [8.357, 9.694, 9.631], [1.222, 9.073, 9.076], [7.999, 5.91, 4.367], [2.953, 1.514, 2.718], [5.961, 5.907, 1.099], [2.412, 0.878, 7.129], [9.52, 8.599, 4.174], [1.71, 5.552, 0.536]], "Y": [[9.751, 2.189, 8.245], [9.122, 3.168, 4.219], [5.312, 0.199, 8.041], [7.565, 3.311, 0.474], [1.947, 5.983, 3.648], [9.161, 7.075, 1.315], [3.778, 8.553, 1.536]]}}, "structure_relaxed_by_dft": {"cubic_cell_side_angstrom": 10.205, "positions_angstrom": {"O": [[0.206, 8.876, 5.517], [0.221, 6.203, 0.041], [6.43, 0.027, 5.856], [6.418, 5.549, 4.162], [5.887, 2.293, 6.843], [5.262, 6.612, 10.055], [8.404, 4.89, 5.627], [3.022, 10.137, 3.035], [5.567, 7.667, 5.177], [1.497, 7.936, 7.892], [8.882, 5.389, 3.172], [3.466, 1.68, 8.066], [9.325, 7.192, 7.122], [1.464, 1.945, 6.274], [5.56, 9.523, 2.944], [9.875, 9.065, 9.537], [7.837, 8.966, 0.804], [0.183, 7.672, 3.138], [1.247, 0.257, 8.066], [1.387, 1.952, 2.479], [4.658, 5.486, 7.801], [1.511, 6.538, 5.872], [1.331, 4.411, 1.621], [5.488, 6.93, 2.322], [0.35, 4.086, 7.235], [5.57, 4.359, 1.611], [5.481, 2.573, 9.566], [9.264, 2.928, 2.006], [6.326, 1.741, 1.621], [2.474, 6.621, 1.512], [7.052, 6.454, 7.869], [8.529, 1.862, 6.161], [3.655, 1.86, 1.249], [3.39, 10.078, 6.322], [3.78, 2.362, 3.79], [5.151, 8.129, 7.848], [5.066, 0.005, 0.017], [8.357, 1.107, 9.753], [8.258, 7.503, 4.708], [8.761, 9.821, 3.557], [7.496, 9.378, 8.264], [6.849, 2.405, 4.327], [4.055, 5.261, 4.033], [1.021, 4.003, 4.657], [3.609, 7.666, 3.758], [0.598, 2.554, 10.069], [2.334, 9.042, 10.146], [8.305, 3.753, 8.742], [7.496, 5.706, 0.751], [2.913, 4.111, 6.676], [2.478, 5.226, 9.386]], "Sc": [[7.183, 0.018, 2.344], [2.677, 5.921, 7.599], [8.789, 5.254, 7.587], [4.422, 9.394, 4.573], [7.154, 8.154, 6.605], [5.249, 3.629, 3.514], [4.573, 3.356, 7.887]], "Si": [[5.555, 6.681, 8.441], [0.544, 7.652, 6.553], [6.956, 1.621, 5.787], [5.019, 6.638, 3.974], [5.076, 1.533, 0.567], [1.473, 3.598, 6.149], [0.605, 2.911, 1.405], [8.34, 9.701, 9.621], [1.225, 9.12, 9.047], [7.991, 5.878, 4.406], [2.947, 1.51, 2.692], [5.939, 5.873, 1.162], [2.427, 0.905, 7.099], [9.524, 8.563, 4.167], [1.662, 5.627, 0.506]], "Y": [[9.728, 2.152, 8.238], [9.156, 3.185, 4.244], [5.258, 0.14, 8.0], [7.568, 3.297, 0.49], [1.942, 5.989, 3.631], [9.09, 7.063, 1.368], [3.775, 8.57, 1.54]]}}, "run_times": ["a learned potential's quench at 7 K/ps in LAMMPS, 4 melts to a run, 4 runs (399 to 401 atoms): 4,276 to 5,055 s each on 4 vCPUs (AMD EPYC).", "a learned potential's quench of 6 small cells in LAMMPS (80 atoms): 306 s on 4 vCPUs (AMD EPYC).", "r²SCAN relaxation, 6 runs (77 to 80 atoms): 35 to 67 s each on 16 vCPUs (AMD EPYC).", "r²SCAN single point, 6 runs (77 to 80 atoms): 6 to 12 s each on 16 vCPUs (AMD EPYC, Intel Xeon).", "HSE06 single point, 6 runs (77 to 80 atoms): 19 to 22 s each on 16 vCPUs (AMD EPYC)."]}